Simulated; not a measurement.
{"material": "P6₃/mmc Ti₂AlC(0001) on F-43m CuBr(110)", "family": "metals on semiconductors and insulators", "design": {"substrate": "CuBr", "film": "Ti2AlC", "fit": 1}, "method": "One abrupt interface between two stoichiometric slabs in vacuum, at 0 K, with the film strained to the substrate. Indices are on the axes of each space group's standard setting. Each crystal was relaxed beforehand in r²SCAN+rVV10 in VASP. The learned potential PET-MAD ranked its faces and endings, and with D3 chose the arrangement, and but for magnetic metals and some other magnets set the film's thinning and inner displacements and each slab's far face, which DFT holds as they are. r²SCAN+rVV10 in our DFT code (PAW, 480 eV, dipole correction) relaxed up to 6 Å on each side of the interface, and the same atoms of each slab alone, for up to three pairs of endings. The values are those of the pair with the highest work of separation less the cost of its two cuts, which is the potential's less what the bare slabs gain in DFT. Band edges are those of the unstrained bulk crystals in HSE06, plus any spin–orbit shift from r²SCAN in VASP, lined up by the atoms' potentials in each slab's middle, and followed to the interface along any field there.", "check_against_measurements": {"summary": "The barriers were compared with published measurements on 249 pairs, whatever face was measured and with a pair's two barriers related by its measured gap, and were 0.45 eV off for electrons and 0.53 for holes (root mean square), with the largest misses on wide gaps. Their differences between two substrates under one metal beat predicting none, though for electrons only narrowly without the gaps of over 5 eV, but those between two metals on one substrate didn't: they were 0.44 eV off against 0.38, though 70% of those measured at 0.2 eV or more had the right sign. The works were compared with those of 62 pairs, mostly from liquid drops on ceramics or glass and then raised by 28% (the median by which the solid metals' calculated surface energies exceed their liquids' measured surface tensions), and were 0.76 J/m² too high on average, most of all on nitrides, SiC and diamond, and their differences were worse than predicting none (1.04 against 0.54 J/m²). The dipole is unchecked. Where two metals' barriers were calculated to differ by 0.65 eV or more, the measured difference was typically a third of that, so a ranking of metals is the calculation's, and may not hold in real contacts. The 25 electron barriers that were calculated at 0.6 eV or less, with 1.5 eV or more for holes, were 0.5 eV too low on average. About a fifth of the library was added after this comparison: most of its magnets, ordered alloys and semimetals, every crystal of over 24 atoms, and those with Pr, Nd or a noble gas. Eleven electron barriers with those metals, seven of them Cr's, were then 0.77 eV off, or 0.43 without Cr on BN, which was 2.2 eV too low. Three more were stopped unfinished.", "properties": {"electron barrier": {"bar": "missed, with an error in a change of substrate of 0.63 eV, against a bar of 0.40 and 1.31 for predicting no change", "least_change_taken_as_resolved": "0.65 eV"}, "hole barrier": {"bar": "missed, with an error in a change of substrate of 0.80 eV, against a bar of 0.40 and 1.71 for predicting no change", "least_change_taken_as_resolved": "0.8 eV"}}, "failed": {"a barrier's change between two metals on one substrate": "an error of 0.44 eV, against a bar of 0.40 and 0.38 for predicting no change", "work of separation": "an error in a change of 1.04 J/m², against a bar of 0.45 and 0.54 for predicting no change"}}, "known_limit": "Against measurements of liquid metals on crystals with a gap, this method's works of separation did worse than predicting no change. They are those of ideal, clean faces, and can be many times the measured ones, above all on diamond, SiC and nitrides. Our DFT code often warns that a k-mesh, which is shifted off Γ, lacks the crystal's symmetry. For 107 bulk crystals with that warning, the HSE06 gaps were within 0.1 eV of VASP's. Its effect on the slabs is untested.", "warnings": ["Nothing tests how far the two crystals would react in time, or whether this interface could be grown. Other faces, endings or oxygen contents can give very different values."], "caution": "Some of these results are doubtful; see the notes after them.", "substrate": {"formula": "CuBr", "space_group": "F-43m", "lattice_lengths_A": [5.624, 5.624, 5.624], "face": "(110)", "cells_in_the_ending": 1, "outer_planes_before_relaxing": "CuBr, CuBr at 2.0 Å", "on_the_relaxed_bare_face": "each element's outermost atom lies at a depth of 0.0 Å for Br and 1.3 Å for Cu", "hse06_gap_eV": 2.19, "r2scan_rvv10_gap_without_spin_orbit_coupling_eV": 0.88, "spin_orbit_coupling_included": true, "bare_ionisation_energy_eV": 5.9, "bare_electron_affinity_eV": 3.71}, "film": {"formula": "Ti2AlC", "space_group": "P6_3/mmc", "lattice_lengths_A": [3.052, 3.052, 13.682], "face": "(0001)", "cells_in_the_ending": 1, "outer_planes_before_relaxing": "Ti, C at 1.1 Å, Ti at 2.3 Å", "on_the_relaxed_bare_face": "each element's outermost atom lies at a depth of 0.0 Å for Ti, 1.1 Å for C and 4.5 Å for Al", "note": "The lattice lengths are the unstrained crystal's, and the bare levels the strained film's.", "bare_work_function_eV": 4.81}, "fit": "11 cells of Ti₂AlC(0001) on 4 of CuBr(110), with [5-4-10] along [1-10], in 89.4 Å² and 184 atoms; the film is strained by +3.7% and −2.8% in the plane and −0.1% along its normal", "values": {"electron_barrier_eV": 0.57, "hole_barrier_eV": 1.62, "work_of_separation_J_per_m2": 2.74, "shortest_distance_across_A": 2.52, "interface_dipole_eV": 0.53}, "standard_errors": {}, "definitions": {"electron_barrier_eV": "The substrate's conduction edge less the Fermi level.", "hole_barrier_eV": "The Fermi level less the substrate's valence edge.", "work_of_separation_J_per_m2": "The energy to part the interface into two relaxed slabs, with the film still strained.", "shortest_distance_across_A": "The shortest distance between an atom of the substrate and one of the film.", "interface_dipole_eV": "How far joining raises the film's levels against the substrate's, from where a common vacuum level puts them."}, "search": ["the learned potential PET-MAD, with D3's dispersion, relaxed 32 placings of 2 pairs of endings, and has a work of separation of 2.99 J/m² for this one", "CuBr ends, before relaxing and in one cell of its face, in CuBr, CuBr at 2.0 Å", "Ti₂AlC ends, before relaxing and in one cell of its face, in Ti, C at 1.1 Å, Ti at 2.3 Å"], "other_endings": [], "bonding": "shortest distance across 2.52 Å (Ti–Cu, the film's atom first); contacts within 1.17 times their covalent radii and 0.7 Å of both atoms' shortest: Ti–Cu 16.8 per nm² at 2.52–2.88 Å, Ti–Br 13.4 per nm² at 2.53–3.07 Å", "structure": {"cell_A": [[7.953, 0.0, 0.0], [0.0, 11.247, 0.0], [0.0, 0.0, 50.4]], "symbols": "Cu Br Cu Br Cu Br Cu Br Cu Br Cu Br Cu Br Cu Br Cu Br Cu Br Cu Br Cu Br Cu Br Cu Br Cu Br Cu Br Cu Br Cu Br Cu Br Cu Br Cu Br Cu Br Cu Br Cu Br Cu Br Cu Br Cu Br Cu Br Cu Br Cu Br Cu Br Cu Br Cu Br Cu Br Cu Br Cu Br Cu Br Cu Br Cu Br Cu Br Cu Br Cu Br Cu Br Cu Br Cu Br Cu Br Cu Br Cu Br Al Ti C Ti Al Ti C Ti Al Ti C Ti Al Ti C Ti Al Ti C Ti Al Ti C Ti Al Ti C Ti Al Ti C Ti Al Ti C Ti Al Ti C Ti Al Ti C Ti Al Ti C Ti Al Ti C Ti Al Ti C Ti Al Ti C Ti Al Ti C Ti Al Ti C Ti Al Ti C Ti Al Ti C Ti Al Ti C Ti Al Ti C Ti Al Ti C Ti", "substrate_atoms": 96, "positions_from_the_learned_potential_A": [[2.01, 3.3, 8.75], [0.02, 3.85, 7.49], [0.02, 10.64, 9.53], [2.0, 1.0, 9.63], [1.99, 2.69, 11.31], [0.01, 4.04, 11.74], [0.0, 0.0, 13.57], [1.99, 1.41, 13.57], [1.99, 2.81, 15.56], [0.0, 4.22, 15.56], [0.0, 0.0, 17.54], [1.99, 1.41, 17.54], [1.99, 2.81, 19.53], [0.0, 4.22, 19.53], [0.0, 0.0, 21.52], [1.99, 1.41, 21.52], [1.99, 2.81, 23.51], [0.0, 4.22, 23.51], [7.7, 0.02, 25.44], [1.94, 1.36, 25.49], [2.02, 3.67, 26.31], [7.92, 4.19, 27.54], [0.53, 9.14, 29.59], [2.28, 2.05, 29.63], [2.01, 8.93, 8.75], [0.02, 9.47, 7.49], [0.02, 5.02, 9.53], [2.0, 6.63, 9.63], [1.99, 8.31, 11.31], [0.01, 9.66, 11.74], [0.0, 5.62, 13.57], [1.99, 7.03, 13.57], [1.99, 8.44, 15.56], [0.0, 9.84, 15.56], [0.0, 5.62, 17.54], [1.99, 7.03, 17.54], [1.99, 8.44, 19.53], [0.0, 9.84, 19.53], [0.0, 5.62, 21.52], [1.99, 7.03, 21.52], [1.99, 8.44, 23.51], [0.0, 9.84, 23.51], [0.15, 5.54, 25.52], [2.01, 7.09, 25.57], [2.07, 8.37, 27.72], [7.93, 9.59, 27.23], [7.49, 5.49, 29.63], [2.42, 6.59, 29.54], [5.99, 3.3, 8.75], [4.0, 3.85, 7.49], [3.99, 10.64, 9.53], [5.98, 1.0, 9.63], [5.97, 2.69, 11.31], [3.98, 4.04, 11.74], [3.98, 0.0, 13.57], [5.96, 1.41, 13.57], [5.96, 2.81, 15.56], [3.98, 4.22, 15.56], [3.98, 0.0, 17.54], [5.96, 1.41, 17.54], [5.96, 2.81, 19.53], [3.98, 4.22, 19.53], [3.98, 0.0, 21.52], [5.96, 1.41, 21.52], [5.96, 2.81, 23.51], [3.98, 4.22, 23.51], [4.18, 0.18, 25.3], [6.0, 1.62, 25.62], [6.83, 3.06, 29.65], [4.18, 4.03, 27.39], [2.91, 9.97, 29.61], [6.2, 11.22, 29.65], [5.99, 8.93, 8.75], [4.0, 9.47, 7.49], [3.99, 5.02, 9.53], [5.98, 6.63, 9.63], [5.97, 8.31, 11.31], [3.98, 9.66, 11.74], [3.98, 5.62, 13.57], [5.96, 7.03, 13.57], [5.96, 8.44, 15.56], [3.98, 9.84, 15.56], [3.98, 5.62, 17.54], [5.96, 7.03, 17.54], [5.96, 8.44, 19.53], [3.98, 9.84, 19.53], [3.98, 5.62, 21.52], [5.96, 7.03, 21.52], [5.96, 8.44, 23.51], [3.98, 9.84, 23.51], [3.8, 5.5, 25.57], [5.94, 6.89, 25.45], [5.82, 9.28, 25.99], [3.86, 9.96, 27.3], [4.83, 4.56, 29.63], [5.51, 7.86, 29.6], [3.24, 9.94, 42.91], [2.06, 8.59, 40.68], [1.59, 10.29, 39.52], [3.28, 9.95, 38.38], [2.09, 8.59, 36.13], [3.29, 9.93, 33.85], [1.58, 10.27, 32.73], [2.04, 8.57, 31.57], [5.41, 7.89, 42.91], [4.23, 6.54, 40.68], [3.76, 8.25, 39.52], [5.45, 7.9, 38.38], [4.26, 6.54, 36.13], [5.45, 7.92, 33.85], [3.77, 8.23, 32.67], [4.24, 6.5, 31.54], [0.35, 8.91, 42.91], [7.13, 7.56, 40.68], [6.65, 9.27, 39.52], [0.39, 8.93, 38.38], [7.16, 7.57, 36.13], [0.39, 8.91, 33.87], [6.64, 9.26, 32.69], [7.12, 7.53, 31.57], [4.69, 4.82, 42.91], [3.51, 3.47, 40.68], [3.04, 5.18, 39.52], [4.73, 4.84, 38.38], [3.54, 3.48, 36.13], [4.71, 4.85, 33.9], [3.03, 5.16, 32.71], [3.52, 3.43, 31.63], [7.58, 5.85, 42.91], [6.4, 4.5, 40.68], [5.93, 6.2, 39.52], [7.62, 5.86, 38.38], [6.43, 4.5, 36.13], [7.61, 5.86, 33.9], [5.91, 6.21, 32.74], [6.39, 4.47, 31.68], [2.52, 6.87, 42.91], [1.34, 5.52, 40.68], [0.87, 7.22, 39.52], [2.56, 6.88, 38.38], [1.37, 5.52, 36.13], [2.57, 6.88, 33.86], [0.86, 7.21, 32.72], [1.29, 5.52, 31.63], [3.97, 1.76, 42.91], [2.79, 0.41, 40.68], [2.31, 2.11, 39.52], [4.01, 1.77, 38.38], [2.82, 0.41, 36.13], [4.01, 1.74, 33.9], [2.3, 2.1, 32.81], [2.75, 0.4, 31.62], [6.86, 2.78, 42.91], [5.68, 1.43, 40.68], [5.2, 3.13, 39.52], [6.9, 2.79, 38.38], [5.71, 1.43, 36.13], [6.9, 2.79, 33.92], [5.18, 3.13, 32.79], [5.72, 1.48, 31.63], [1.8, 3.8, 42.91], [0.62, 2.45, 40.68], [0.14, 4.16, 39.52], [1.84, 3.81, 38.38], [0.65, 2.45, 36.13], [1.85, 3.82, 33.9], [0.15, 4.15, 32.78], [0.63, 2.48, 31.64], [6.14, 10.96, 42.91], [4.96, 9.61, 40.68], [4.48, 0.07, 39.52], [6.18, 10.97, 38.38], [4.99, 9.61, 36.13], [6.16, 10.96, 33.87], [4.47, 0.07, 32.69], [4.94, 9.63, 31.52], [1.07, 0.73, 42.91], [7.85, 10.63, 40.68], [7.37, 1.09, 39.52], [1.11, 0.75, 38.38], [7.88, 10.63, 36.13], [1.1, 0.72, 33.89], [7.38, 1.1, 32.73], [7.83, 10.6, 31.62]], "relaxed_positions_A": [[2.01, 3.3, 8.75], [0.02, 3.85, 7.49], [0.02, 10.64, 9.53], [2.0, 1.0, 9.63], [1.99, 2.69, 11.31], [0.01, 4.04, 11.74], [0.0, 0.0, 13.57], [1.99, 1.41, 13.57], [1.99, 2.81, 15.56], [0.0, 4.22, 15.56], [0.0, 0.0, 17.54], [1.99, 1.41, 17.54], [1.99, 2.81, 19.53], [0.0, 4.22, 19.53], [0.0, 0.0, 21.52], [1.99, 1.41, 21.52], [1.99, 2.81, 23.51], [0.0, 4.22, 23.51], [7.72, -0.02, 25.5], [1.94, 1.39, 25.49], [2.03, 3.68, 26.45], [7.9, 4.22, 27.52], [0.51, 9.13, 29.63], [2.33, 2.05, 29.69], [2.01, 8.93, 8.75], [0.02, 9.47, 7.49], [0.02, 5.02, 9.53], [2.0, 6.63, 9.63], [1.99, 8.31, 11.31], [0.01, 9.66, 11.74], [0.0, 5.62, 13.57], [1.99, 7.03, 13.57], [1.99, 8.44, 15.56], [0.0, 9.84, 15.56], [0.0, 5.62, 17.54], [1.99, 7.03, 17.54], [1.99, 8.44, 19.53], [0.0, 9.84, 19.53], [0.0, 5.62, 21.52], [1.99, 7.03, 21.52], [1.99, 8.44, 23.51], [0.0, 9.84, 23.51], [0.21, 5.54, 25.52], [2.03, 7.11, 25.58], [2.1, 8.29, 27.91], [7.95, 9.54, 27.21], [7.48, 5.46, 29.67], [2.47, 6.43, 29.54], [5.99, 3.3, 8.75], [4.0, 3.85, 7.49], [3.99, 10.64, 9.53], [5.98, 1.0, 9.63], [5.97, 2.69, 11.31], [3.98, 4.04, 11.74], [3.98, 0.0, 13.57], [5.96, 1.41, 13.57], [5.96, 2.81, 15.56], [3.98, 4.22, 15.56], [3.98, 0.0, 17.54], [5.96, 1.41, 17.54], [5.96, 2.81, 19.53], [3.98, 4.22, 19.53], [3.98, 0.0, 21.52], [5.96, 1.41, 21.52], [5.96, 2.81, 23.51], [3.98, 4.22, 23.51], [4.14, 0.16, 25.36], [6.01, 1.58, 25.58], [6.79, 3.02, 29.7], [4.23, 3.99, 27.35], [2.91, 9.99, 29.66], [6.25, 11.28, 29.68], [5.99, 8.93, 8.75], [4.0, 9.47, 7.49], [3.99, 5.02, 9.53], [5.98, 6.63, 9.63], [5.97, 8.31, 11.31], [3.98, 9.66, 11.74], [3.98, 5.62, 13.57], [5.96, 7.03, 13.57], [5.96, 8.44, 15.56], [3.98, 9.84, 15.56], [3.98, 5.62, 17.54], [5.96, 7.03, 17.54], [5.96, 8.44, 19.53], [3.98, 9.84, 19.53], [3.98, 5.62, 21.52], [5.96, 7.03, 21.52], [5.96, 8.44, 23.51], [3.98, 9.84, 23.51], [3.78, 5.5, 25.59], [5.95, 6.88, 25.41], [5.81, 9.24, 26.08], [3.84, 9.94, 27.3], [4.84, 4.56, 29.65], [5.5, 7.88, 29.64], [3.27, 9.94, 42.98], [2.09, 8.59, 40.74], [1.62, 10.3, 39.59], [3.31, 9.95, 38.44], [2.12, 8.59, 36.2], [3.29, 9.93, 33.92], [1.58, 10.28, 32.82], [2.03, 8.63, 31.64], [5.44, 7.9, 42.98], [4.26, 6.55, 40.74], [3.79, 8.25, 39.59], [5.48, 7.91, 38.44], [4.29, 6.55, 36.2], [5.44, 7.92, 33.9], [3.76, 8.24, 32.71], [4.25, 6.5, 31.61], [0.38, 8.92, 42.98], [7.16, 7.57, 40.74], [6.68, 9.27, 39.59], [0.42, 8.93, 38.44], [7.18, 7.57, 36.2], [0.37, 8.91, 33.93], [6.63, 9.27, 32.73], [7.13, 7.53, 31.62], [4.72, 4.83, 42.98], [3.54, 3.48, 40.74], [3.06, 5.18, 39.59], [4.76, 4.84, 38.44], [3.57, 3.48, 36.2], [4.71, 4.86, 33.95], [3.02, 5.17, 32.76], [3.52, 3.47, 31.69], [7.61, 5.85, 42.98], [6.43, 4.5, 40.74], [5.96, 6.21, 39.59], [7.65, 5.86, 38.44], [6.46, 4.5, 36.2], [7.6, 5.87, 33.95], [5.92, 6.21, 32.78], [6.38, 4.47, 31.73], [2.55, 6.87, 42.98], [1.37, 5.52, 40.74], [0.9, 7.23, 39.59], [2.59, 6.89, 38.44], [1.4, 5.53, 36.2], [2.56, 6.89, 33.9], [0.86, 7.21, 32.76], [1.27, 5.51, 31.68], [4.0, 1.76, 42.98], [2.82, 0.41, 40.74], [2.34, 2.12, 39.59], [4.04, 1.77, 38.44], [2.85, 0.41, 36.2], [4.0, 1.75, 33.95], [2.3, 2.11, 32.84], [2.74, 0.38, 31.69], [6.89, 2.78, 42.98], [5.71, 1.43, 40.74], [5.23, 3.14, 39.59], [6.93, 2.8, 38.44], [5.74, 1.44, 36.2], [6.89, 2.79, 33.97], [5.17, 3.14, 32.85], [5.72, 1.5, 31.67], [1.83, 3.81, 42.98], [0.65, 2.46, 40.74], [0.17, 4.16, 39.59], [1.87, 3.82, 38.44], [0.68, 2.46, 36.2], [1.84, 3.83, 33.95], [0.14, 4.14, 32.83], [0.62, 2.47, 31.69], [6.16, 10.96, 42.98], [4.99, 9.61, 40.74], [4.51, 0.07, 39.59], [6.2, 10.98, 38.44], [5.02, 9.62, 36.2], [6.16, 10.97, 33.92], [4.47, 0.08, 32.74], [4.93, 9.64, 31.59], [1.1, 0.74, 42.98], [7.88, 10.64, 40.74], [7.4, 1.09, 39.59], [1.14, 0.75, 38.44], [7.91, 10.64, 36.2], [1.09, 0.74, 33.95], [7.37, 1.1, 32.77], [7.85, 10.59, 31.68]], "largest_force_eV_per_A": 0.074}, "notes_on_the_results": {"warnings": ["The joined cell has rearranged, moving an atom of Cu in CuBr by 2.4 Å, and another search could end elsewhere.", "The crystals have begun to react or mix, and the values include that. These atoms have lost at least half of their shortest bonds to their own crystal, and are bonded to the other: 2 Br of CuBr (from Cu to Ti) and 2 Cu of CuBr (from Br to Ti).", "Alone, the slab of CuBr has rearranged, moving an atom of Cu by 1.2 Å. Its bare levels are that slab's, and the work is measured against it."]}, "run_times": ["structure search with the learned potential PET-MAD and D3 (184 atoms): 443 s on 16 vCPUs (AMD EPYC).", "r²SCAN+rVV10 potentials and edges of a bulk crystal in our DFT code (2 atoms): 6 s on 16 vCPUs (AMD EPYC).", "HSE06 band edges of a bulk crystal in our DFT code (2 atoms): 6 s on 16 vCPUs (AMD EPYC).", "r²SCAN+rVV10 relaxation of a slab in our DFT code, 3 runs (88 to 184 atoms): 47 to 601 s each on 16 vCPUs (AMD EPYC).", "r²SCAN+rVV10 single point of a slab in our DFT code (184 atoms): 310 s on 60 vCPUs (AMD EPYC).", "r²SCAN+rVV10 single point of a slab in our DFT code, 2 runs (88 to 96 atoms): 85 to 180 s each on 16 vCPUs (AMD EPYC)."]}